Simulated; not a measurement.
{"formula": "Ni2VGa", "space_group": "I4/mmm", "property": "Bader charges", "method": {"name": "r²SCAN, with Bader's analysis of the density", "program": "our DFT code", "known_error": "In our tests on over 100 crystals, our DFT code's and VASP's mean charges of an element differed by 0.01 e in the median, and by about 0.3 e at most, in perchlorates, where our DFT code's match a calculation with all the electrons."}, "notes": ["A Bader charge is not an oxidation state: in a salt it's usually smaller, and in an alloy it also counts how the atoms share the space.", "Our own script averages the atoms' charges, and gives any maximum of the density on a bond between two like atoms of a non-metal or metalloid to those atoms.", "Electrons between the atoms, as in an electride, count as an atom's unless the density has a maximum there.", "The remaining notes are on the crystal's structure and ground state.", "r²SCAN can give a metal moments that are too large, or that the real one lacks, and can choose the wrong order."], "caution": "The crystal's structure or ground state is in some doubt; see the notes after the results.", "structure": {"cell": {"a": 3.912, "c": 6.235}, "sites": [["Ni", "4d", 0, 0.5, 0.25], ["V", "2a", 0, 0, 0], ["Ga", "2b", 0, 0, 0.5]], "relaxed_in": "r²SCAN", "starting_structure": "a guess, made by putting other elements into another crystal's structure, and relaxing or resizing it with learned potentials"}, "values": {"mean_charges_e": {"Ni": -0.57, "V": 1.08, "Ga": 0.06}, "mean_basin_volumes_Å3": {"Ni": 12.7, "V": 9.8, "Ga": 12.6}}, "ground_state": {"method": "r²SCAN", "program": "our DFT code", "energy_above_hull_meV_per_atom": 10, "magnetic_order": "antiferromagnetic", "kind_of_order_is_decided_in_this_method": false}, "notes_on_the_results": {"notes": ["The remaining notes are on the crystal's structure and ground state.", "The magnetic order is undecided, since the lowest states are too close to rank with confidence."]}, "run_times": {"this_property": ["Our DFT code, r²SCAN single point with Bader charges (8 atoms, 2,400 k-points, spin-polarised): 36 s on 16 vCPUs (AMD EPYC)."]}}